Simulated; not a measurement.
{"material": "amorphous Si₈₂La₁₃Al₅ oxynitride with 19% N", "family": "silicate, aluminate and oxynitride glasses", "design": {"Al": 5, "Mg": 0, "Sr": 0, "La": 13, "Y": 0, "Sc": 0, "Ta": 0, "Ti": 0, "nitrogen": 19}, "nominal_atomic_percent": {"Si": 29.88, "La": 4.74, "Al": 1.82, "O": 51.48, "N": 12.08}, "method": "One small cell of this glass, which a learned potential quenched from the melt. r²SCAN in the DFT code relaxed the atoms without spin, in a cell whose volume the potential had set, and HSE06 was run on the result. A gap lies between a cell's highest filled and lowest empty levels at Γ, so tail and defect states count. The formation energy is from the elements' crystals and O₂ and N₂ molecules, with no correction. The quench is many orders of magnitude faster than any real melt's, and the glass has no hydrogen or pores, so a deposited film may be denser or lighter. This composition may crystallise, unmix or lose nitrogen when it is really melted.", "check_against_measurements": "None of these values has been checked against measurements.", "atoms_in_the_cell": {"Al": 2, "La": 4, "N": 10, "O": 42, "Si": 24}, "shows_crystalline_order": false, "formation_energy_ev_per_atom": -2.634, "r2scan_gap_ev": 3.55, "hse06_gap_ev": 4.889, "relaxation": {"converged": true, "steps": 8, "energy_change_ev": -0.124, "largest_force_left_ev_per_angstrom": 0.027}, "structure_from_the_learned_potential": {"cubic_cell_side_angstrom": 10.445, "positions_angstrom": {"Al": [[2.668, 8.304, 4.319], [0.287, 1.054, 3.134]], "La": [[3.483, 2.399, 2.603], [0.406, 4.464, 4.386], [9.724, 8.165, 4.195], [6.611, 3.341, 4.712]], "N": [[5.223, 4.886, 3.021], [4.312, 10.01, 8.853], [7.448, 6.823, 1.884], [0.517, 2.805, 6.687], [7.172, 1.808, 2.463], [7.579, 3.782, 9.266], [4.884, 0.692, 1.278], [7.969, 4.396, 2.292], [2.763, 0.932, 6.695], [2.871, 1.317, 9.732]], "O": [[9.53, 9.022, 8.639], [1.426, 0.482, 1.859], [5.375, 7.948, 7.596], [3.317, 6.547, 7.095], [3.097, 9.132, 0.738], [10.077, 6.185, 2.744], [7.03, 5.266, 5.921], [1.462, 1.695, 4.37], [2.447, 3.712, 8.517], [5.371, 8.057, 0.832], [8.015, 7.807, 6.845], [9.431, 6.113, 5.445], [9.278, 5.638, 0.2], [7.032, 1.174, 10.191], [4.544, 1.873, 4.741], [3.339, 6.509, 1.646], [9.105, 2.462, 0.516], [1.476, 7.723, 5.592], [7.06, 9.831, 8.111], [8.993, 1.631, 8.387], [3.375, 9.871, 4.539], [5.252, 10.345, 6.354], [7.273, 9.626, 1.378], [1.559, 8.495, 2.896], [9.884, 2.606, 2.927], [2.552, 4.643, 3.491], [3.7, 7.056, 9.548], [10.353, 0.515, 6.274], [10.359, 4.125, 8.922], [1.182, 5.271, 6.766], [7.508, 7.849, 9.742], [9.746, 10.165, 3.499], [5.893, 5.13, 0.43], [1.536, 9.855, 8.495], [8.697, 5.835, 8.031], [5.483, 5.478, 8.359], [3.728, 6.982, 4.116], [1.067, 7.356, 8.321], [3.015, 3.536, 0.76], [8.348, 2.401, 5.88], [0.652, 8.724, 0.292], [4.88, 3.162, 9.336]], "Si": [[6.593, 0.719, 1.296], [5.967, 4.362, 9.444], [8.49, 2.74, 2.027], [1.561, 9.345, 1.508], [4.499, 6.731, 8.156], [4.014, 0.54, 5.522], [1.742, 6.815, 6.942], [8.032, 8.551, 8.337], [8.145, 2.19, 9.656], [1.043, 3.979, 7.801], [8.955, 4.855, 9.259], [6.458, 5.286, 1.957], [1.278, 1.417, 5.982], [5.512, 9.56, 7.741], [6.988, 8.117, 0.835], [3.887, 7.57, 0.599], [3.998, 0.174, 0.004], [2.829, 0.345, 8.311], [0.582, 8.719, 9.083], [3.73, 5.742, 3.096], [8.196, 6.177, 6.517], [9.465, 1.831, 6.856], [3.281, 2.985, 9.733], [8.861, 5.813, 1.763]]}}, "structure_relaxed_by_dft": {"cubic_cell_side_angstrom": 10.445, "positions_angstrom": {"Al": [[2.653, 8.291, 4.302], [0.292, 1.065, 3.121]], "La": [[3.537, 2.378, 2.599], [0.374, 4.505, 4.337], [9.663, 8.208, 4.183], [6.579, 3.345, 4.761]], "N": [[5.22, 4.871, 3.042], [4.302, 10.024, 8.818], [7.438, 6.821, 1.879], [0.543, 2.788, 6.722], [7.17, 1.815, 2.456], [7.59, 3.773, 9.258], [4.904, 0.695, 1.256], [7.984, 4.409, 2.301], [2.765, 0.919, 6.674], [2.874, 1.33, 9.729]], "O": [[9.508, 9.043, 8.649], [1.455, 0.486, 1.871], [5.39, 7.922, 7.605], [3.309, 6.555, 7.09], [3.095, 9.132, 0.739], [10.076, 6.21, 2.729], [7.017, 5.254, 5.972], [1.456, 1.705, 4.367], [2.476, 3.739, 8.53], [5.366, 8.067, 0.813], [8.002, 7.789, 6.857], [9.399, 6.104, 5.422], [9.265, 5.644, 0.193], [7.044, 1.167, 10.188], [4.571, 1.841, 4.752], [3.358, 6.503, 1.648], [9.112, 2.47, 0.525], [1.464, 7.712, 5.59], [7.041, 9.817, 8.105], [9.011, 1.604, 8.396], [3.352, 9.866, 4.515], [5.236, 10.279, 6.324], [7.295, 9.615, 1.379], [1.546, 8.486, 2.881], [9.883, 2.624, 2.936], [2.551, 4.646, 3.498], [3.687, 7.073, 9.543], [10.338, 0.529, 6.239], [10.365, 4.098, 8.94], [1.157, 5.284, 6.792], [7.5, 7.844, 9.742], [9.741, 10.175, 3.454], [5.909, 5.084, 0.45], [1.514, 9.887, 8.482], [8.742, 5.829, 8.028], [5.466, 5.462, 8.383], [3.73, 6.979, 4.124], [1.052, 7.39, 8.315], [3.056, 3.551, 0.774], [8.37, 2.439, 5.895], [0.64, 8.755, 0.294], [4.89, 3.143, 9.347]], "Si": [[6.61, 0.713, 1.299], [5.97, 4.343, 9.457], [8.482, 2.755, 2.03], [1.574, 9.353, 1.509], [4.489, 6.721, 8.171], [4.019, 0.51, 5.499], [1.729, 6.821, 6.949], [8.014, 8.54, 8.343], [8.163, 2.183, 9.663], [1.057, 3.982, 7.814], [8.963, 4.847, 9.261], [6.457, 5.274, 1.975], [1.279, 1.416, 5.974], [5.499, 9.531, 7.728], [6.977, 8.12, 0.834], [3.881, 7.574, 0.602], [4.024, 0.192, 10.418], [2.82, 0.368, 8.301], [0.569, 8.747, 9.087], [3.737, 5.734, 3.105], [8.203, 6.157, 6.528], [9.477, 1.838, 6.861], [3.293, 2.996, 9.752], [8.859, 5.823, 1.756]]}}, "run_times": ["a learned potential's quench at 7 K/ps in LAMMPS, 4 melts to a run, 4 runs (398 to 403 atoms): 3,097 to 4,918 s each on 4 vCPUs (AMD EPYC, Intel Xeon).", "a learned potential's quench of 6 small cells in LAMMPS (82 atoms): 295 s on 4 vCPUs (AMD EPYC).", "r²SCAN relaxation, 6 runs (77 to 82 atoms): 29 to 69 s each on 16 vCPUs (AMD EPYC, Intel Xeon).", "r²SCAN single point, 6 runs (77 to 82 atoms): 5 to 18 s each on 16 vCPUs (AMD EPYC, Intel Xeon).", "HSE06 single point, 6 runs (77 to 82 atoms): 13 to 22 s each on 16 vCPUs (AMD EPYC, Intel Xeon)."]}